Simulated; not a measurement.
{"formula": "MgNi4Si2", "space_group": "I4/mcm", "property": "orbital make-up of the electronic states", "method": {"name": "r²SCAN, with Löwdin's projections of the states", "program": "our DFT code", "known_error": "In our tests on 61 crystals, our DFT code and VASP agreed within 0.05 eV on a centre and 1 point on a share nine times in ten, but another choice of orbitals often changes a share by 10 to 60% of itself, and typically moves a centre by 0.1 eV, or by 0.3 for an early metal's d and 0.7 for a metal's p."}, "notes": ["Our DFT code projects the states on free atoms' orbitals, made orthogonal by Löwdin's method, and our own script averages over energy, so counts and shares are approximate.", "A shell's centre is the mean energy of the middle 80% of its filled states, over all its element's atoms, and its marks are the means around their 10% and 90% points. Its count includes its share of the bonds, so a formally empty shell has one too.", "Energies are from the Fermi level, and states are counted down to −12 eV, or −17 for Si 3p. A shell may have gaps between its marks, so its centre is a mean and needn't be a level. Weight in a distant band can pull a mark far out, and the centre too.", "Densities of states are of both spins, and are converged to about 5%, except beside narrow peaks and in dips. Those at the Fermi level are averaged over about 0.1 eV, so beside a steep edge they take in its tail.", "The rest of the states lies in shells that aren't named, such as most elements' outer s, or in no orbital, as between the atoms. Most metals' empty p shells aren't projected on, so their neighbours' counts and shares take in part of that weight."], "structure": {"cell": {"a": 6.848, "c": 7.432}, "sites": [["Mg", "4a", 0, 0, 0.25], ["Ni", "16l", 0.1462, 0.6462, 0.1604], ["Si", "8h", 0.3492, 0.8492, 0]], "relaxed_in": "r²SCAN", "starting_structure": "a guess, made by putting other elements into a structure that a learned potential had relaxed, and scaling its cell"}, "values": {"filled_shells": {"Ni 3d": {"electrons_per_atom": 8.9, "centre_eV": -2.19, "lower_mark_eV": -4.1, "upper_mark_eV": -0.7}, "Si 3p": {"electrons_per_atom": 3.2, "centre_eV": -4.32, "lower_mark_eV": -7.0, "upper_mark_eV": -1.2}}, "states_at_the_fermi_level_per_eV_per_atom": 0.45, "mean_states_per_eV_per_atom_in_ranges_from_the_fermi_level": {"−1.5 to 0 eV": 1.31, "−0.3 to 0 eV": 0.48, "0 to 0.3 eV": 0.39, "0 to 1.5 eV": 0.32}, "shares_at_the_fermi_level_percent": {"Ni 3d": 60, "Si 3p": 22, "the rest": 18}, "states_at_the_fermi_level_per_eV_per_atom_of_its_element": {"Ni 3d": 0.47, "Si 3p": 0.34}}, "ground_state": {"method": "r²SCAN", "program": "our DFT code", "energy_above_hull_meV_per_atom": 85, "magnetic_order": "none"}, "notes_on_the_results": {"notes": ["Within 1.5 eV of the Fermi level the density of states, per eV and atom and averaged over about 0.1 eV, is highest (1.77) at −1.05 eV. It stays above half of that from −1.83 to −0.43 eV, which reaches beyond those 1.5 eV. Within 1.5 eV of the Fermi level it is lowest (0.27) at +0.95 eV."]}, "run_times": {"this_property": ["Our DFT code, r²SCAN single point with density of states (14 atoms, 8×8×8 k-mesh, 14×14×14 k-mesh for the density of states): 22 s on 16 vCPUs (AMD EPYC)."]}}